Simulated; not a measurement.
{"property": "migration barrier, by several methods", "host": "KF", "host_structure": "rock-salt", "defect": "vacancy of K", "charge": -1, "unpaired_electrons": 0, "definition": "One hop of an atom of K into the fully charged vacancy, over the shortest distance between two sites of that element (in r²SCAN's perfect crystal, 3.76 Å), counted from the lower of its two ends. It had one elastic band, and no other path or form was sought, so it needn't be the barrier to long-range diffusion. That charge needn't be the stable one.", "in_every_method": "The structures are r²SCAN's, in fixed supercells on the host's r²SCAN lattice, and the other methods' values are at those. A method shares the doubts of those that it builds on. There is no zero-point, thermal or spin–orbit term, and the two functionals have no added dispersion term. The supercells have no spin polarisation. A charged cell has a uniform background, and no correction, which would nearly cancel in a barrier.", "check_against_measurements": "The measured barriers were in cubic halides, LiH, MgO and SrTiO₃, and all but one were under 1 eV, so they say little of other oxides, nitrides or higher charges, whose errors may be several times as large.", "methods": [{"method": "r²SCAN", "program": "dft", "how": "Plane-wave PAW DFT at 520 eV, in 216 sites. The structures were relaxed with Γ alone, and the value is from single points with one mean-value k-point.", "known_error": "It missed 18 measured barriers of vacancies in simple salts and oxides by 0.10 eV on average (at worst 0.34 too low).", "barrier_eV": 0.71, "energies_of_the_band's_images_as_relaxed_eV": [0.0, 0.13, 0.51, 0.71, 0.51, 0.13, 0.0]}, {"method": "HSE06", "program": "dft", "how": "r²SCAN's value, plus the change from r²SCAN to HSE06 in self-consistent single points, in 64 sites at 520 eV with one mean-value k-point.", "known_error": "It missed 18 measured barriers of vacancies in simple salts and oxides by 0.12 eV on average (at worst 0.38 too low).", "barrier_eV": 0.72}, {"method": "RPA+ on r²SCAN's orbitals", "program": "dft", "how": "r²SCAN's value, plus the change from r²SCAN to exact exchange with random-phase correlation and a local short-range correction, evaluated once on r²SCAN's orbitals. That is for the whole cell of 64 sites at 500 eV, without the cores' correlation, at the one k-point (½, ½, 0).", "known_error": "It missed 18 measured barriers of vacancies in simple salts and oxides by 0.09 eV on average (at worst 0.33 too low). Another k-point moved its change by up to 0.24 eV in a test with a small gap, and by 0.03 or less in four others.", "barrier_eV": 0.77, "each_run_with_its_scf": ["7.1 minutes on 32 vCPUs, with 13 GiB", "7.2 minutes on 32 vCPUs, with 13 GiB"]}, {"method": "RPA+ on HSE06's orbitals", "program": "dft", "how": "HSE06's value, plus the change from HSE06 to exact exchange with random-phase correlation and a local short-range correction, evaluated once on HSE06's orbitals. That is for the whole cell of 64 sites at 500 eV, without the cores' correlation, at the one k-point (½, ½, 0).", "known_error": "It missed 18 measured barriers of vacancies in simple salts and oxides by 0.09 eV on average (at worst 0.34 too low). Other k-points moved its change by up to 0.05 eV in five hops in Si and Ge.", "barrier_eV": 0.77, "each_run_with_its_scf": ["10.3 minutes on 32 vCPUs, with 15 GiB", "10.6 minutes on 32 vCPUs, with 15 GiB"]}, {"method": "CCSD(T) embedded in RPA+", "program": "dft", "how": "The value in RPA+ on HSE06's orbitals, plus the change when coupled cluster with singles, doubles and perturbative triples replaces it for 64 electrons on and around 1 K and 7 F, in the same cell and at the same k-point. It keeps about 8 to 11 virtual natural orbitals for each occupied one, with an MP2 correction for more. The rest of the crystal stays in RPA+.", "known_error": "It missed 18 measured barriers of vacancies in simple salts and oxides by 0.09 eV on average (at worst 0.34 too low). A larger region or more virtual orbitals moved it by up to 0.03 eV in five simple closed-shell hops.", "barrier_eV": 0.77, "each_run_with_its_scf_and_rpa": ["48.0 minutes on 32 vCPUs, with 36 GiB", "45.6 minutes on 32 vCPUs, with 36 GiB"]}], "warnings_in_those_runs": {"correlation_precision": "With these settings, the correlated method runs partly below double precision."}, "structures": {"about": "r²SCAN's places in the smaller cell, in Å, of the atoms near the change, at the minimum and then at the saddle, where like atoms are paired by nearness. A star marks CCSD(T)'s region.", "unit_cell_ang": [[5.32, 0.0, 0.0], [0.0, 5.32, 0.0], [0.0, 0.0, 5.32]], "supercell_ang": [[10.64, 0.0, 0.0], [0.0, 10.64, 0.0], [0.0, 0.0, 10.64]], "atoms": ["K* 0.00 0.00 0.00 → 0.08 1.27 1.26", "F* 0.00 2.59 -0.22 → 0.00 2.94 -0.41", "F* 0.00 -0.22 2.60 → 0.00 -0.41 2.94", "F* 2.67 -0.07 -0.07 → 2.66 0.08 0.08", "F* -2.67 -0.07 -0.07 → -2.69 0.06 0.06", "F* 0.00 -0.08 -2.73 → 0.00 -0.03 -2.75", "F* 0.00 -2.73 -0.08 → 0.00 -2.75 -0.03", "F* 2.82 2.59 2.59 → 2.66 2.45 2.45", "F -2.82 2.59 2.60 → -2.69 2.47 2.47", "K 2.59 2.59 0.00 → 2.68 2.70 -0.17", "K 2.59 0.00 2.59 → 2.68 -0.17 2.70"]}, "run_times": ["r²SCAN relaxation of the crystal, in the DFT code (8 atoms): 11 s on 16 vCPUs (AMD EPYC).", "r²SCAN relaxation, in the DFT code, 4 runs (63 to 215 atoms): 12 to 51 s each on 16 vCPUs (AMD EPYC).", "r²SCAN elastic band, in the DFT code, 2 runs (63 to 215 atoms): 30 to 146 s each on 32 vCPUs (AMD EPYC).", "r²SCAN single point, in the DFT code, 4 runs (63 to 215 atoms): 7 to 61 s each on 16 vCPUs (AMD EPYC).", "HSE06 single point, in the DFT code, 2 runs (63 atoms): 37 s each on 16 vCPUs (AMD EPYC).", "RPA+ single point on r²SCAN's orbitals, in the DFT code, 2 runs (63 atoms): 427 to 436 s each on 32 vCPUs (AMD EPYC).", "RPA+ single point on HSE06's orbitals, in the DFT code, 2 runs (63 atoms): 617 to 637 s each on 32 vCPUs (AMD EPYC).", "CCSD(T) within RPA+ single point on HSE06's orbitals, in the DFT code, 2 runs (63 atoms): 2,736 to 2,879 s each on 32 vCPUs (AMD EPYC)."]}